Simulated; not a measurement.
{"material": "Fdd2 Ba₃P₄(010) on I4/mmm KrF₂(101)", "family": "junctions of semiconductors and insulators", "design": {"substrate": "KrF2", "film": "Ba3P4", "fit": 1}, "method": "Our DFT code. r²SCAN+rVV10 with PAW at 480 eV and a dipole correction, on two stoichiometric slabs that meet at one interface, in vacuum. A metal's slab is about 12 Å thick, and another's about 18 to 22 Å, or less in the densest crystals. The learned potential PET-MAD, with D3, thins the strained film, relaxes each slab's far face, and searches the placings of a few stored endings. It moves a magnetic metal, and some other magnets, only as a whole, and those thin as a usual metal does. For up to three pairs of endings, DFT then relaxes up to 6 Å on each side of the interface, with the rest of the film rigid, and the same atoms of each slab alone. The values are those of the pair with the highest work of separation less the cost of its two cuts, which is the potential's less what the bare slabs gain in DFT. Band edges are the unstrained bulk crystals' in HSE06, plus spin–orbit shifts from r²SCAN in VASP where an element is as heavy as Cu (in a magnet, only with Se, Br, Te or I). They are lined up by the atoms' potentials in each slab's middle, and followed to the interface along any field there. Where a metal's carriers enter r²SCAN's own bands, they are read just behind the relaxed atoms. The crystals were relaxed once beforehand in VASP's r²SCAN+rVV10, and PET-MAD ranked their faces.", "check_against_measurements": {"summary": "The valence offsets were compared with published measurements on 103 pairs, whatever face was measured, and the conduction offsets on 40, many of them derived from measured gaps. They were 0.91 and 0.93 eV off (root mean square). Half of the valence offsets were within 0.38 eV, but 19 missed by over 1 eV, and the worst by 3.9 eV. Sorted afterwards, those with a face that is said to be made neutral by a partly filled plane, or with a warning of a field, did no better than predicting no change, and those with a gap of over 6 eV were about 1.2 eV off. The work and the dipole are unchecked. About a fifth of the library was added after this comparison: most of its magnets, ordered alloys and semimetals, every crystal of over 24 atoms, and those with Pr, Nd or a noble gas.", "properties": {"valence offset": {"bar": "missed, with a mean error in a change of 0.92 eV, against a bar of 0.35 and 1.76 for predicting no change", "least_change_taken_as_resolved": "0.95 eV"}, "conduction offset": {"bar": "missed, with a mean error in a change of 0.70 eV, against a bar of 0.35 and 1.42 for predicting no change", "least_change_taken_as_resolved": "0.95 eV"}}}, "known_limit": "Our DFT code often warns that a k-mesh, which is shifted off Γ, lacks the crystal's symmetry. For 107 bulk crystals with that warning, the HSE06 gaps were within 0.1 eV of VASP's. Its effect on the slabs is untested.", "no_result": "In the learned potential PET-MAD the two crystals' atoms mix at once, so the search found no abrupt interface.", "run_times": ["HSE06 band edges of a bulk crystal in our DFT code, 2 runs (3 to 14 atoms): 5 to 19 s each on 16 vCPUs (AMD EPYC).", "r²SCAN+rVV10 potentials and edges of a bulk crystal in our DFT code, 2 runs (3 to 14 atoms): 4 to 18 s each on 16 vCPUs (AMD EPYC, Intel Xeon)."]}